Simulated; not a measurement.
{"formula": "Ba2Cu2Sn", "space_group": "C2/c", "property": "plasma frequency and Fermi velocity", "method": {"name": "r²SCAN", "program": "The DFT code and BoltzTraP2 26.3.1", "known_error": "In our tests on 28 metals, its plasma frequencies missed the measured ones by 13% in the median and were mostly too high, most of all in the magnets Fe and FeSn, at 1.7 and 2.6 times the measured."}, "notes": ["BoltzTraP2 interpolated the bands from 1507 irreducible k-points. The sums over the Fermi surface are at 300 K, without spin–orbit coupling. The plasma frequency is Drude's, unscreened. All electrons are taken to have one mean free path λ, which isn't calculated. Correlations that make electrons heavier are left out."], "caution": "Some of these results are doubtful; see the notes after them.", "structure": {"cell": {"a": 10.571, "b": 6.198, "c": 8.84, "beta": 105.59}, "sites": [["Ba", "8f", 0.1462, 0.1468, 0.1469], ["Cu", "8f", 0.1469, 0.3611, 0.4897], ["Sn", "4e", 0, 0.6363, 0.25]], "relaxed_in": "r²SCAN", "starting_structure": "a guess, made by putting other elements into a known structure and scaling its cell"}, "values": {"plasma_frequency_eV": 0.8, "rms_fermi_velocity_1e5_m_per_s": 2.87, "resistivity_times_mean_free_path_1e-16_ohm_m2": 240, "lowest_plasma_frequency_eV": 0.55, "highest_plasma_frequency_eV": 1.04, "resistivity_times_mean_free_path_along_best_axis_1e-16_ohm_m2": 154, "resistivity_times_mean_free_path_along_worst_axis_1e-16_ohm_m2": 411}, "ground_state": {"method": "r²SCAN", "program": "dft", "energy_above_hull_meV_per_atom": 169, "magnetic_order": "none"}, "notes_on_the_results": {"notes": ["The plasma frequency is 1.04 eV at 10° from [10−1], 0.72 along b and 0.55 along [101], with a root mean square of 0.80. On their own k-mesh, these sums have 0.082 states per eV and atom at the Fermi level.", "The resistivity times λ is 154 × 10⁻¹⁶ Ω m² at 8° from [10−1], 281 along b and 411 at 3° from [101], with a harmonic mean of 240.", "In this method it has few carriers, whose number rests on a slight overlap of the bands, so these figures are only rough.", "The remaining notes are on the crystal's structure and ground state.", "The ground state's bands, in r²SCAN, touch or overlap only slightly, and that functional can close a real gap."]}, "run_times": {"this_property": ["r²SCAN single point with band energies, 8 runs (10 atoms, 192 k-points): from 13 s (bands at 85 k-points) to 44 s (bands at 320 k-points) on 16 vCPUs (AMD EPYC), summing to 4.4 min.", "BoltzTraP2, band interpolation and Boltzmann transport, 4 runs (10 atoms, 5 bands): from 2 s (85 irreducible k-points) to 8 s (1,507 irreducible k-points) on 4 vCPUs (Intel Xeon), summing to 16 s.", "Together these used 71 vCPU-minutes."]}}